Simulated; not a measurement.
{"property": "nucleation of a metal on a surface: a small cluster, flat against heaped", "metal": "Cu", "atoms": 5, "substrate": "Ge(100)-(2×1), with one H on each dimer atom", "series": ["Cu clusters on Ge(100)-(2×1), with one H on each dimer atom, by the number of atoms", "Clusters of 5 atoms on Ge(100)-(2×1), with one H on each dimer atom, by the metal", "Clusters of 5 Cu atoms, by the substrate"], "slab": "The slab was cut from the bulk crystal, with 7 atomic layers and an H-capped back. The lowest 2 layers and their H are held. Its cell has 80 atoms.", "method": "Plane-wave PAW DFT, with a dipole correction, a 2×2 k-mesh shifted off Γ and 0.03 eV of Gaussian smearing, from which the energies are extrapolated to none. r²SCAN+rVV10 (cutoff 510 eV) chose the structures. PBEsol (510 eV) and rev-vdW-DF2 (510 eV) relaxed those again wherever they give a value, with no wider search. All are on r²SCAN+rVV10's lattice. In the DFT code each final energy had a search for lower electronic states with collinear spins, which doesn't try every magnetic order. There is no spin–orbit, zero-point or thermal term, and no vibrations were calculated. The free atom is in each method's lowest state, which needn't be the real atom's.", "search": "The learned potentials PET-MAD-S v1.6.0 and PET-OMat-S v1.0.0 (with D3) and a third one relaxed 570 random, grown and altered starts, some of them as deep as the lone adatom, and any that split or came within 4.3 Å of its periodic image was dropped. r²SCAN+rVV10 at 450 eV on a 1×1 k-mesh shifted off Γ began to relax 28 of their low structures, and went on with 8, of which 4 had the full settings. A potential also chose some of the relaxations' steps, but every structure here ends on DFT's own forces (at most 0.06 eV/Å, or 0.08 in the other relaxed methods).", "definitions": "A cluster is heaped if an atom sits on top of others, or stands over 1.2 Å above one and clearly further from the slab, so an upright one counts. Any other is called flat, and can be tilted, puckered or even three-dimensional. Either may be a saddle. One under which a bond of the slab has parted counts apart, as reacted. Reactions, alloying and defects weren't searched for. But for their difference, the energies are of the lower of flat and heaped, and a positive binding is a gain.", "known_errors": "This method missed our own marks against measurements. In r²SCAN+rVV10, dimers' binding on metals had a median error of 47% (0.09 eV; always guessing the measured median gives 34%), too strong in 6 of 14, with the right sign in 10 of 11 changes over 0.1 eV. Lone atoms' binding, nearly all on metals, had a median error of 26% (0.53 eV; always guessing the measured median gives 15%), too strong in 21 of 26, with the right sign in 48 of 62 changes over 0.1 eV. Whether the flat cluster of six is the lower gave the observed wetting in 50 of 59 pairs, and wrongly said 'wets' in 9 and 'does not wet' in 0, while guessing that metals alone are wetted gets 50. No nitride, silica or passivated face was among these. A search of twice the effort from another seed, on 25 random pairs of this sort, ended over 0.1 eV lower for 8 of 129 structures and as much higher for 1 (by at most 1.2 eV, or 11% of that one's binding against free atoms). It found 6 forms that the first hadn't, and missed 3. With a denser mesh (and a metal one layer thicker) or a wider sheet, the binding per atom of 12 clusters of four against free atoms moved by at most 0.09 eV (2%). Heaped less flat moved by at most 0.11 eV (10% of its mean size), but for one case whose new search missed the lowest heap, by 2.0 eV.", "doubts": ["Some of these results are doubtful; see the notes after them."], "note": "Its heaped form reaches 1.4 Å deeper than the flat one, into the surface or a hollow of it, and so isn't a mound on top.", "energies_eV": {"heaped less flat, for the whole cluster (positive if flat is lower)": {"r²SCAN+rVV10": -0.01, "PBEsol": -0.01, "rev-vdW-DF2": -0.07}, "binding per atom, against lone adatoms": {"r²SCAN+rVV10": 0.81, "PBEsol": 0.63, "rev-vdW-DF2": 0.75}, "binding of the last atom, against a lone adatom": {"r²SCAN+rVV10": 1.11, "PBEsol": 0.94, "rev-vdW-DF2": 1.14}, "energy per atom over the bulk metal": {"r²SCAN+rVV10": 1.36, "PBEsol": 1.19, "rev-vdW-DF2": 1.16}, "binding per atom, against free atoms": {"r²SCAN+rVV10": 2.77, "PBEsol": 2.89, "rev-vdW-DF2": 2.44}, "binding against two clusters, of 3 and 2 atoms": {"r²SCAN+rVV10": 1.33, "PBEsol": 1.3, "rev-vdW-DF2": 1.2}}, "agreement_on_the_sign": {"heaped less flat, for the whole cluster (positive if flat is lower)": "too close to tell, as a value is within 0.05 eV of zero", "binding per atom, against lone adatoms": "all 3 methods agree"}, "reacted_over_the_lowest_intact_in_r²SCAN+rVV10_eV": -1.57, "structures_in_r²SCAN+rVV10": {"surface_cell_ang": [[11.31, 0.0], [0.0, 11.31]], "flat": {"shape": "planar", "raised_atoms": 0, "distances_between_neighbours_ang": [2.35, 2.35, 2.37, 2.37, 2.43, 2.43, 2.51], "each_atom's_nearest_in_the_slab_ang": ["H 1.64, Ge 2.43", "H 1.72, Ge 2.51, Ge 2.55", "H 1.83, Ge 2.45, Ge 2.49", "H 1.72, Ge 2.51, Ge 2.55", "H 1.83, Ge 2.45, Ge 2.49"], "heights_over_the_clean_slab's_highest_atom_but_H_ang": [1.35, 0.95, 0.94, 0.95, 0.94], "largest_move_of_a_slab_atom_but_H_ang": 0.24, "bader_charge_e": 0.29, "atoms'_Hirshfeld_moments_muB": [0.0, 0.0, 0.0, 0.0, 0.0], "moment_of_the_cell_muB": 0.0, "work_function_eV": 3.76, "binding_within_the_cluster_lifted_off_and_frozen_eV": 9.11, "binding_of_that_frozen_cluster_to_the_slab_eV": 4.75, "distance_to_its_periodic_image_ang": 7.4, "atoms_from_its_middle_ang": ["Cu 0.53 -0.53 0.32", "Cu 2.29 1.10 -0.07", "Cu -1.75 -0.03 -0.09", "Cu -1.10 -2.29 -0.07", "Cu 0.03 1.75 -0.09"], "nearest_slab_atoms_ang": ["H 1.68 -1.68 0.54", "H -1.43 -3.90 0.43", "H 3.90 1.43 0.43", "H -1.71 1.71 0.48", "Ge 1.93 -1.93 -1.09", "Ge -0.09 3.01 -2.19", "Ge -3.01 0.09 -2.19", "Ge -2.20 2.20 -1.09", "Ge 4.62 1.01 -1.00", "Ge -1.01 -4.62 -1.00", "Ge -0.02 -2.78 -2.33", "Ge 2.78 0.02 -2.33", "H -4.58 -1.17 0.50", "H 1.17 4.58 0.50", "Ge 0.80 4.94 -0.96", "Ge -4.94 -0.80 -0.95"]}, "heaped": {"shape": "three-dimensional", "raised_atoms": 3, "distances_between_neighbours_ang": [2.32, 2.32, 2.38, 2.4, 2.41, 2.42, 2.51, 2.53, 2.62], "each_atom's_nearest_in_the_slab_ang": ["H 1.63, Ge 2.42", "Ge 2.45, Ge 2.48, Ge 2.58", "H 1.61, Ge 2.38", "Ge 2.30, Ge 2.37, Ge 2.39", "H 1.76"], "heights_over_the_clean_slab's_highest_atom_but_H_ang": [1.39, -0.23, 1.34, -0.46, 1.55], "largest_move_of_a_slab_atom_but_H_ang": 0.37, "bader_charge_e": 0.16, "atoms'_Hirshfeld_moments_muB": [0.0, 0.0, 0.0, 0.0, 0.0], "moment_of_the_cell_muB": 0.8, "work_function_eV": 3.68, "binding_within_the_cluster_lifted_off_and_frozen_eV": 9.01, "binding_of_that_frozen_cluster_to_the_slab_eV": 4.86, "distance_to_its_periodic_image_ang": 8.7, "atoms_from_its_middle_ang": ["Cu -0.94 0.81 0.67", "Cu -1.44 -1.18 -0.95", "Cu 0.38 -1.10 0.62", "Cu 0.42 0.49 -1.18", "Cu 1.58 0.98 0.84"], "nearest_slab_atoms_ang": ["H 1.30 -2.37 0.98", "H -2.39 1.46 1.05", "H 3.34 0.83 0.80", "Ge 0.74 0.86 -3.43", "Ge 2.33 -0.70 -1.91", "Ge 1.53 -2.73 -0.68", "Ge -0.80 2.44 -1.81", "Ge -2.83 1.64 -0.57", "Ge -3.61 -0.39 -1.76", "Ge -2.04 -1.90 -3.25", "Ge -0.53 -3.43 -1.85", "Ge 4.08 0.37 -0.59", "H 0.62 3.89 0.80"]}, "reacted": {"shape": "three-dimensional", "distances_between_neighbours_ang": [2.31, 2.48, 2.48, 2.51, 2.53, 2.53, 2.55, 2.55], "each_atom's_nearest_in_the_slab_ang": ["H 1.61, H 1.74, Ge 2.51, Ge 2.59, Ge 2.82", "H 1.63, Ge 2.29", "Ge 2.71, Ge 2.71, Ge 2.76, Ge 2.79, Ge 2.79, H 3.04", "H 1.61, H 1.74, Ge 2.51, Ge 2.59, Ge 2.82", "H 1.63, Ge 2.29"], "heights_over_the_clean_slab's_highest_atom_but_H_ang": [1.07, 1.93, -0.24, 1.07, 1.93], "slab_bonds_parted": {"Ge–H": 2}, "largest_move_of_a_slab_atom_but_H_ang": 0.25, "bader_charge_e": 1.0, "atoms'_Hirshfeld_moments_muB": [0.0, 0.0, 0.0, 0.0, 0.0], "moment_of_the_cell_muB": 0.0, "work_function_eV": 4.09, "distance_to_its_periodic_image_ang": 8.0, "atoms_from_its_middle_ang": ["Cu 1.80 0.02 -0.08", "Cu 0.05 -1.58 0.78", "Cu -0.29 -0.29 -1.39", "Cu 0.02 1.80 -0.08", "Cu -1.58 0.05 0.78"], "nearest_slab_atoms_ang": ["H 1.15 1.15 0.88", "H -1.06 -1.06 1.85", "H 0.33 3.47 0.30", "H 3.47 0.33 0.30", "Ge -2.60 1.19 -0.92", "Ge 1.19 -2.60 -0.92", "Ge 0.10 4.04 -1.22", "Ge 4.04 0.10 -1.22", "Ge 2.12 -0.87 -2.49", "Ge -0.87 2.12 -2.49", "Ge 0.66 0.66 -3.80"]}}, "lone_adatom": {"binding_against_the_free_atom_eV": {"r²SCAN+rVV10": 1.97, "PBEsol": 2.26, "rev-vdW-DF2": 1.69}, "in_r²SCAN+rVV10": {"each_atom's_nearest_in_the_slab_ang": ["Ge 2.46, Ge 2.47, Ge 2.47, Ge 2.48, Ge 2.48, Ge 2.75"], "heights_over_the_clean_slab's_highest_atom_but_H_ang": [-1.44], "largest_move_of_a_slab_atom_but_H_ang": 0.12, "bader_charge_e": 0.13, "atoms'_Hirshfeld_moments_muB": [0.0], "moment_of_the_cell_muB": 0.0, "work_function_eV": 3.53}}, "free_atom's_unpaired_electrons": {"r²SCAN+rVV10": 1.0, "PBEsol": 1.0, "rev-vdW-DF2": 1.0, "HSE06+D3(BJ)": 1.0}, "bulk_metal_cohesive_energy_eV": {"r²SCAN+rVV10": 4.14, "PBEsol": 4.08, "rev-vdW-DF2": 3.6}, "clean_slab_in_r²SCAN+rVV10": {"band_edges_from_the_vacuum_on_a_2x2_mesh_through_Gamma_eV": [-4.9, -3.54]}, "other_runs": "Those of the lone adatom, the clean slab and the other references are in this pair's record of two atoms, and each smaller cluster's in its own.", "notes_on_the_results": {"doubts": ["The lone adatom lies 1.4 Å below the slab's highest atom but H, and so in the surface or a hollow of it.", "Under the flat cluster of 4, a slab atom over 4.5 Å away moved by 0.4 Å, so its energy may include a change of the surface itself.", "An atom of the heaped cluster of 4 lies 0.8 Å below the slab's highest atom but H, and so in the surface or a hollow of it.", "In r²SCAN+rVV10 the lone adatom has sunk into the surface, while 3 of the 5 atoms of the cluster that the energies use lie over 1.5 Å higher. So its bindings against lone adatoms include the cost of bringing those up, and don't say how atoms bind when they meet on top of the surface.", "The lone adatom is only metastable. A separate search found one that stretches or opens a bond of the surface, and is more strongly bound by 0.13 eV in PBEsol (5% of its binding), 0.17 eV in r²SCAN+rVV10 (8% of its binding) and 0.28 eV in rev-vdW-DF2 (14% of its binding).", "With 2, 3, 4 and 5 Cu a reacted structure lies lower in r²SCAN+rVV10, so the intact ones that the energies use are only metastable."]}, "run_times": ["relaxations with a learned potential, and not DFT, 5 runs (85 atoms): 1 to 21 s each on one shared H100.", "search for a cluster's structures on the learned potential PET-MAD-S v1.6.0 (85 atoms): 851 s on 8 vCPUs (AMD EPYC).", "search for a cluster's structures on the learned potential PET-OMat-S v1.0.0 (85 atoms): 378 s on 8 vCPUs (AMD EPYC).", "r²SCAN+rVV10 points of a first look at a cluster, in the DFT code, 15 runs (85 atoms): 117 to 402 s each on 8 vCPUs (AMD EPYC, AMD EPYC 9755, Intel Xeon).", "r²SCAN+rVV10 points of a first look at a cluster (first steps chosen on PET-MAD-S v1.6.0, corrected to them), in the DFT code, 9 runs (85 atoms): 124 to 377 s each on 8 vCPUs (AMD EPYC, AMD EPYC 9755, Intel Xeon).", "r²SCAN+rVV10 points of a first look at a cluster (first steps chosen on PET-OMat-S v1.0.0, corrected to them), in the DFT code, 4 runs (85 atoms): 120 to 339 s each on 8 vCPUs (AMD EPYC, Intel Xeon).", "r²SCAN+rVV10 points that relax a cluster, in the DFT code, 3 runs (85 atoms): 339 to 643 s each on 8 vCPUs (AMD EPYC 9755).", "r²SCAN+rVV10 points that relax a cluster (first steps chosen on PET-MAD-S v1.6.0, corrected to them), in the DFT code, 3 runs (85 atoms): 83 to 385 s each on 8 vCPUs (AMD EPYC, AMD EPYC 9755).", "r²SCAN+rVV10 points that relax a cluster, with the search for lower states (first steps chosen on PET-OMat-S v1.0.0, corrected to them), in the DFT code (85 atoms): 1,199 s on 16 vCPUs (Intel Xeon 6975P-C).", "r²SCAN+rVV10 points that relax a cluster, with the search for lower states (first steps chosen on PET-MAD-S v1.6.0, corrected to them), in the DFT code, 3 runs (85 atoms): 385 to 1,247 s each on 16 vCPUs (AMD EPYC, AMD EPYC 9755, Intel Xeon).", "search for a cluster's structures at the lone adatom's depth, on the learned potential PET-MAD-S v1.6.0 (85 atoms): 180 s on 16 vCPUs (AMD EPYC).", "search for a cluster's structures at the lone adatom's depth, on the learned potential PET-OMat-S v1.0.0 (85 atoms): 132 s on 16 vCPUs (Intel Xeon).", "PBEsol points that relax a cluster, with the search for lower states (first steps chosen on PET-OMat-S v1.0.0, corrected to them), in the DFT code (85 atoms): 316 s on 16 vCPUs (Intel Xeon 6975P-C).", "rev-vdW-DF2 points that relax a cluster, with the search for lower states (first steps chosen on PET-OMat-S v1.0.0, corrected to them), in the DFT code (85 atoms): 328 s on 16 vCPUs (Intel Xeon 6975P-C).", "r²SCAN+rVV10 single points of a cluster lifted off its slab, with the search for lower states, in the DFT code, 2 runs (5 atoms): 140 to 170 s each on 8 vCPUs (AMD EPYC 9755).", "PBEsol points that relax a cluster, with the search for lower states (first steps chosen on PET-MAD-S v1.6.0, corrected to them), in the DFT code (85 atoms): 253 s on 16 vCPUs (AMD EPYC).", "rev-vdW-DF2 points that relax a cluster, with the search for lower states (first steps chosen on PET-MAD-S v1.6.0, corrected to them), in the DFT code (85 atoms): 459 s on 16 vCPUs (AMD EPYC)."]}